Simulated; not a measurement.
{"series": "Diffusion of Bi along the Σ5 (210)[001] symmetric tilt boundary of metals", "what_changes": "the host", "about": "These values are gathered from the members' own records, and the series may have further members that aren't given here. A pair of members is compared in the methods that have both. The methods disagree on it if two put it in opposite orders, each by more than any stated margin, and it's otherwise too close to tell if one is within that margin. Signs are counted likewise. A percentage is null where the mean size is within the margin. Agreement between methods doesn't show that they're right.", "quantities": [{"quantity": "activation energy in the easiest direction, in eV", "methods_and_checks": ["r²SCAN forms and saddles in the DFT code, from a learned potential's search, with the other methods as single points on those structures, scaled to their own lattices. They're at 0 K, with one defect in a small periodic cell. Each activation energy counts from the lowest state in its own cell, so a boundary that binds the mover can have a higher one than the crystal and still carry more. H, B, C, N and O were made to travel only as interstitials. This sort missed its lab check, of activation energies in metals. Differences between guests in one metal were off by 0.41 eV, or 148% of their measured size. Differences between metals' self-diffusion were off by 0.50 eV, or 54% of their measured size. Most guests' measurements are of the triple product, which includes segregation, and were compared with the route's top over the guest in the perfect crystal. The median of three of our higher-energy boundaries stood for a polycrystal. Each was taken in its easiest direction, though a real polycrystal needs the harder ones too."], "members": [{"member": "Cu (fcc)", "r²SCAN": 1.51, "PBEsol": 1.63, "RPBE": 1.33}, {"member": "Mo (bcc)", "note": "For Bi in place of Mo, with one Mo vacancy, at the boundary: its highest hop along [001] moves 3 atoms at once, by 6.7 Å in all, in a cell only 7.0 Å wide, so its barrier may depend on that width.", "r²SCAN": 2.31, "PBEsol": 2.32, "RPBE": 2.09}, {"member": "Rh (fcc)", "note": "For Bi in place of Rh, with one Rh vacancy, at the boundary: in this narrow cell it can travel through its periodic image, by a closed row of displaced atoms or by leaving a part of itself behind, which is no lone defect's route. Such forms, and the hops whose proposed paths do so, were set aside. ", "r²SCAN": 2.08, "PBEsol": 2.28, "RPBE": 1.98}, {"member": "Ir (fcc)", "note": "For Bi in place of Ir, with one Ir vacancy, at the boundary: in this narrow cell it can travel through its periodic image, by a closed row of displaced atoms or by leaving a part of itself behind, which is no lone defect's route. Such forms, and the hops whose proposed paths do so, were set aside. For Bi as an interstitial, or on a site beside an interstitial Ir atom, at the boundary: in this narrow cell it can travel through its periodic image, by a closed row of displaced atoms or by leaving a part of itself behind, which is no lone defect's route. Such forms, and the hops whose proposed paths do so, were set aside. ", "r²SCAN": 3.09, "PBEsol": 3.35, "RPBE": 2.89}], "agreement": {"margin": 0.05, "all methods": {"on_each_member's_sign": {"agree": 4, "disagree": 0}, "on_each_pair's_order": {"agree": 5, "disagree": 0, "too_close_to_tell": 1}}, "PBEsol against r²SCAN": {"on_each_member's_sign": {"agree": 4, "disagree": 0}, "on_each_pair's_order": {"agree": 5, "disagree": 0, "too_close_to_tell": 1}, "mean_difference": 0.147, "mean_absolute_difference_as_percent_of_the_mean_size": 6.6, "mean_absolute_difference_in_changes_between_members_as_percent_of_their_mean_size": 16.7}, "RPBE against r²SCAN": {"on_each_member's_sign": {"agree": 4, "disagree": 0}, "on_each_pair's_order": {"agree": 6, "disagree": 0}, "mean_difference": -0.175, "mean_absolute_difference_as_percent_of_the_mean_size": 7.8, "mean_absolute_difference_in_changes_between_members_as_percent_of_their_mean_size": 7.6}}}, {"quantity": "segregation energy of the lowest state, in eV (negative where it's bound)", "methods_and_checks": ["r²SCAN forms and saddles in the DFT code, from a learned potential's search, with the other methods as single points on those structures, scaled to their own lattices. They're at 0 K, with one defect in a small periodic cell. Each activation energy counts from the lowest state in its own cell, so a boundary that binds the mover can have a higher one than the crystal and still carry more. H, B, C, N and O were made to travel only as interstitials. This sort missed its lab check, of activation energies in metals. Differences between guests in one metal were off by 0.41 eV, or 148% of their measured size. Differences between metals' self-diffusion were off by 0.50 eV, or 54% of their measured size. Most guests' measurements are of the triple product, which includes segregation, and were compared with the route's top over the guest in the perfect crystal. The median of three of our higher-energy boundaries stood for a polycrystal. Each was taken in its easiest direction, though a real polycrystal needs the harder ones too."], "members": [{"member": "Cu (fcc)", "r²SCAN": -1.81, "PBEsol": -1.86, "RPBE": -1.58}, {"member": "Mo (bcc)", "note": "For Bi in place of Mo, with one Mo vacancy, at the boundary: its highest hop along [001] moves 3 atoms at once, by 6.7 Å in all, in a cell only 7.0 Å wide, so its barrier may depend on that width.", "r²SCAN": -1.47, "PBEsol": -1.42, "RPBE": -1.43}, {"member": "Rh (fcc)", "note": "For Bi in place of Rh, with one Rh vacancy, at the boundary: in this narrow cell it can travel through its periodic image, by a closed row of displaced atoms or by leaving a part of itself behind, which is no lone defect's route. Such forms, and the hops whose proposed paths do so, were set aside. ", "r²SCAN": -1.23, "PBEsol": -1.36, "RPBE": -1.25}, {"member": "Ir (fcc)", "note": "For Bi in place of Ir, with one Ir vacancy, at the boundary: in this narrow cell it can travel through its periodic image, by a closed row of displaced atoms or by leaving a part of itself behind, which is no lone defect's route. Such forms, and the hops whose proposed paths do so, were set aside. For Bi as an interstitial, or on a site beside an interstitial Ir atom, at the boundary: in this narrow cell it can travel through its periodic image, by a closed row of displaced atoms or by leaving a part of itself behind, which is no lone defect's route. Such forms, and the hops whose proposed paths do so, were set aside. ", "r²SCAN": -2.4, "PBEsol": -2.46, "RPBE": -2.42}], "agreement": {"margin": 0.05, "all methods": {"on_each_member's_sign": {"agree": 4, "disagree": 0}, "on_each_pair's_order": {"agree": 6, "disagree": 0}}, "PBEsol against r²SCAN": {"on_each_member's_sign": {"agree": 4, "disagree": 0}, "on_each_pair's_order": {"agree": 6, "disagree": 0}, "mean_difference": -0.0475, "mean_absolute_difference_as_percent_of_the_mean_size": 4.2, "mean_absolute_difference_in_changes_between_members_as_percent_of_their_mean_size": 14.3}, "RPBE against r²SCAN": {"on_each_member's_sign": {"agree": 4, "disagree": 0}, "on_each_pair's_order": {"agree": 6, "disagree": 0}, "mean_difference": 0.0575, "mean_absolute_difference_as_percent_of_the_mean_size": 4.5, "mean_absolute_difference_in_changes_between_members_as_percent_of_their_mean_size": 21.0}}}, {"quantity": "activation energy in the easiest direction less the perfect crystal's, in eV", "methods_and_checks": ["r²SCAN forms and saddles in the DFT code, from a learned potential's search, with the other methods as single points on those structures, scaled to their own lattices. They're at 0 K, with one defect in a small periodic cell. Each activation energy counts from the lowest state in its own cell, so a boundary that binds the mover can have a higher one than the crystal and still carry more. H, B, C, N and O were made to travel only as interstitials. This sort missed its lab check, of activation energies in metals. Differences between guests in one metal were off by 0.41 eV, or 148% of their measured size. Differences between metals' self-diffusion were off by 0.50 eV, or 54% of their measured size. Most guests' measurements are of the triple product, which includes segregation, and were compared with the route's top over the guest in the perfect crystal. The median of three of our higher-energy boundaries stood for a polycrystal. Each was taken in its easiest direction, though a real polycrystal needs the harder ones too."], "members": [{"member": "Cu (fcc)", "r²SCAN": 0.05, "PBEsol": 0.07, "RPBE": 0.06}, {"member": "Mo (bcc)", "note": "For Bi in place of Mo, with one Mo vacancy, at the boundary: its highest hop along [001] moves 3 atoms at once, by 6.7 Å in all, in a cell only 7.0 Å wide, so its barrier may depend on that width.", "r²SCAN": -1.65, "PBEsol": -1.49, "RPBE": -1.45}, {"member": "Rh (fcc)", "note": "For Bi in place of Rh, with one Rh vacancy, at the boundary: in this narrow cell it can travel through its periodic image, by a closed row of displaced atoms or by leaving a part of itself behind, which is no lone defect's route. Such forms, and the hops whose proposed paths do so, were set aside. ", "r²SCAN": -1.1, "PBEsol": -1.23, "RPBE": -0.96}, {"member": "Ir (fcc)", "note": "For Bi in place of Ir, with one Ir vacancy, at the boundary: in this narrow cell it can travel through its periodic image, by a closed row of displaced atoms or by leaving a part of itself behind, which is no lone defect's route. Such forms, and the hops whose proposed paths do so, were set aside. For Bi as an interstitial, or on a site beside an interstitial Ir atom, at the boundary: in this narrow cell it can travel through its periodic image, by a closed row of displaced atoms or by leaving a part of itself behind, which is no lone defect's route. Such forms, and the hops whose proposed paths do so, were set aside. ", "r²SCAN": -0.4, "PBEsol": -0.49, "RPBE": -0.36}], "agreement": {"margin": 0.05, "all methods": {"on_each_member's_sign": {"agree": 3, "disagree": 0, "too_close_to_tell": 1}, "on_each_pair's_order": {"agree": 6, "disagree": 0}}, "PBEsol against r²SCAN": {"on_each_member's_sign": {"agree": 3, "disagree": 0, "too_close_to_tell": 1}, "on_each_pair's_order": {"agree": 6, "disagree": 0}, "mean_difference": -0.01, "mean_absolute_difference_as_percent_of_the_mean_size": 12.5, "mean_absolute_difference_in_changes_between_members_as_percent_of_their_mean_size": 16.9}, "RPBE against r²SCAN": {"on_each_member's_sign": {"agree": 3, "disagree": 0, "too_close_to_tell": 1}, "on_each_pair's_order": {"agree": 6, "disagree": 0}, "mean_difference": 0.0975, "mean_absolute_difference_as_percent_of_the_mean_size": 12.2, "mean_absolute_difference_in_changes_between_members_as_percent_of_their_mean_size": 11.6}}}, {"quantity": "activation energy of that mover's dilute flux in the easiest direction less the perfect crystal's, in eV (with the segregation energy counted)", "methods_and_checks": ["r²SCAN forms and saddles in the DFT code, from a learned potential's search, with the other methods as single points on those structures, scaled to their own lattices. They're at 0 K, with one defect in a small periodic cell. Each activation energy counts from the lowest state in its own cell, so a boundary that binds the mover can have a higher one than the crystal and still carry more. H, B, C, N and O were made to travel only as interstitials. This sort missed its lab check, of activation energies in metals. Differences between guests in one metal were off by 0.41 eV, or 148% of their measured size. Differences between metals' self-diffusion were off by 0.50 eV, or 54% of their measured size. Most guests' measurements are of the triple product, which includes segregation, and were compared with the route's top over the guest in the perfect crystal. The median of three of our higher-energy boundaries stood for a polycrystal. Each was taken in its easiest direction, though a real polycrystal needs the harder ones too."], "members": [{"member": "Cu (fcc)", "r²SCAN": -1.76, "PBEsol": -1.79, "RPBE": -1.52}, {"member": "Mo (bcc)", "note": "For Bi in place of Mo, with one Mo vacancy, at the boundary: its highest hop along [001] moves 3 atoms at once, by 6.7 Å in all, in a cell only 7.0 Å wide, so its barrier may depend on that width.", "r²SCAN": -3.12, "PBEsol": -2.91, "RPBE": -2.88}, {"member": "Rh (fcc)", "note": "For Bi in place of Rh, with one Rh vacancy, at the boundary: in this narrow cell it can travel through its periodic image, by a closed row of displaced atoms or by leaving a part of itself behind, which is no lone defect's route. Such forms, and the hops whose proposed paths do so, were set aside. ", "r²SCAN": -2.33, "PBEsol": -2.59, "RPBE": -2.21}, {"member": "Ir (fcc)", "note": "For Bi in place of Ir, with one Ir vacancy, at the boundary: in this narrow cell it can travel through its periodic image, by a closed row of displaced atoms or by leaving a part of itself behind, which is no lone defect's route. Such forms, and the hops whose proposed paths do so, were set aside. For Bi as an interstitial, or on a site beside an interstitial Ir atom, at the boundary: in this narrow cell it can travel through its periodic image, by a closed row of displaced atoms or by leaving a part of itself behind, which is no lone defect's route. Such forms, and the hops whose proposed paths do so, were set aside. ", "r²SCAN": -2.8, "PBEsol": -2.95, "RPBE": -2.79}], "agreement": {"margin": 0.05, "all methods": {"on_each_member's_sign": {"agree": 4, "disagree": 0}, "on_each_pair's_order": {"agree": 5, "disagree": 0, "too_close_to_tell": 1}}, "PBEsol against r²SCAN": {"on_each_member's_sign": {"agree": 4, "disagree": 0}, "on_each_pair's_order": {"agree": 5, "disagree": 0, "too_close_to_tell": 1}, "mean_difference": -0.0575, "mean_absolute_difference_as_percent_of_the_mean_size": 6.5, "mean_absolute_difference_in_changes_between_members_as_percent_of_their_mean_size": 33.6}, "RPBE against r²SCAN": {"on_each_member's_sign": {"agree": 4, "disagree": 0}, "on_each_pair's_order": {"agree": 6, "disagree": 0}, "mean_difference": 0.153, "mean_absolute_difference_as_percent_of_the_mean_size": 6.1, "mean_absolute_difference_in_changes_between_members_as_percent_of_their_mean_size": 17.8}}}]}